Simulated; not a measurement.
{"formula": "Zr2Mn", "space_group": "P-3m1", "property": "plasma frequency and Fermi velocity", "method": {"name": "r²SCAN", "program": "The DFT code and BoltzTraP2 26.3.1", "known_error": "In our tests on 28 metals, its plasma frequencies missed the measured ones by 13% in the median and were mostly too high, most of all in the magnets Fe and FeSn, at 1.7 and 2.6 times the measured."}, "notes": ["BoltzTraP2 interpolated the bands from 511 irreducible k-points. The sums over the Fermi surface are at 300 K, without spin–orbit coupling. The plasma frequency is Drude's, unscreened. All electrons are taken to have one mean free path λ, which isn't calculated. Correlations that make electrons heavier are left out.", "These are the figures of the magnetic order that is given, and can change much with that order.", "The remaining notes are on the crystal's structure and ground state.", "r²SCAN can give a metal moments that are too large, or that the real one lacks, and can choose the wrong order.", "r²SCAN's large moments on Mn made several metals' volumes over 5% too large in our tests."], "caution": "The crystal's structure or ground state is in some doubt; see the notes after the results.", "values": {"plasma_frequency_eV": 2.19, "rms_fermi_velocity_1e5_m_per_s": 2.33, "resistivity_times_mean_free_path_1e-16_ohm_m2": 26.9, "lowest_plasma_frequency_eV": 1.84, "highest_plasma_frequency_eV": 2.34, "resistivity_times_mean_free_path_along_best_axis_1e-16_ohm_m2": 22.4, "resistivity_times_mean_free_path_along_worst_axis_1e-16_ohm_m2": 45.3}, "structure": {"cell": {"a": 4.811, "c": 3.041}, "sites": [["Zr", "2d", "1/3", "2/3", 0.2773], ["Mn", "1a", 0, 0, 0]], "relaxed_in": "r²SCAN", "starting_structure": "a guess, made by putting other elements into a known structure and scaling its cell"}, "ground_state": {"method": "r²SCAN", "program": "dft", "energy_above_hull_meV_per_atom": 169, "magnetic_order": "antiferromagnetic"}, "notes_on_the_results": {"notes": ["The plasma frequency is 2.34 eV in the ab plane and 1.84 along c, with a root mean square of 2.19. On their own k-mesh, these sums have 0.69 states per eV and atom at the Fermi level.", "The resistivity times λ is 22.4 × 10⁻¹⁶ Ω m² in the ab plane and 45.3 along c, with a harmonic mean of 26.9.", "The remaining notes are on the crystal's structure and ground state.", "Another structure of this formula, one built by analogy in space group Fd-3m, lies 115 meV per atom below the crystal.", "Against the structure on which the magnetic orders were first compared, the lowest one's relaxation strains the crystal by up to 1.2% and shifts atoms by up to 0.10 Å."]}, "run_times": {"this_property": ["r²SCAN single point with band energies, 5 runs (6 atoms, 800 k-points, spin-polarised): from 10 s (bands at 94 k-points) to 26 s (bands at 320 k-points) on 16 vCPUs (Intel Xeon), summing to 95 s.", "BoltzTraP2, band interpolation and Boltzmann transport, 3 runs (6 atoms, 14 bands): from 6 s (511 irreducible k-points) to 7 s (210 irreducible k-points) on 4 vCPUs (Intel Xeon), summing to 20 s.", "Together these used 27 vCPU-minutes."]}}